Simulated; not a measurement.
{"film": "amorphous Ga–Zn oxide (Ga:Zn = 2:1)", "defect": "an oxygen vacancy", "series": "Oxygen vacancies in amorphous Ga–Zn oxide (Ga:Zn = 2:1), from site to site", "method": "Plane-wave PAW DFT in our DFT code, at the one k-point (¼, ¼, ¼) and at the film's own fixed lattice. r²SCAN found the structures, with the middle of a smooth cutoff at 330 eV in the searches and then at 540 eV. HSE06, DD-PBE0 and HISS are single points at those structures, at 510 eV. DD-PBE0 has 1/ε∞ = 0.313 of exact exchange, by the film's calculated ε∞, and HISS is a double range-separated hybrid. An even number of electrons was relaxed without spin, and then tested for a lower magnetic state in r²SCAN, but in the hybrids only at saddles with a narrow gap. \"HSE06, relaxed\" is no single point, but has each structure converged again in HSE06. At each charge DFT relaxed starting structures about the site, and for a full shell that stayed there a learned potential proposed more. The lowest form at the site was taken, which needn't be the lowest in the cell. Where hops were searched, it then settled, step by step, into any lower minimum that it reaches with its electrons kept, either over less than 0.2 eV or, if that minimum is no hop away, by a way no higher than its lowest hop. Values are for the settled form unless they say otherwise. A vacancy lies at that O site of the perfect film which is left over when all O are matched to those by the least movement, so it can move while trapped electrons stay on some of the same metals. An ionised one often settles at another site, and its main level then includes that move. Annealing, which wasn't done, would let an ionised one find lower sites and the glass close up further about it, and so raise its levels. A hop moves an O or H by over 1.5 Å to another site, or changes what an H is bonded to. It keeps any trapped electrons at every minimum and saddle on its way, and in r²SCAN has a barrier back of at least 0.15 eV. Its barrier is r²SCAN's highest saddle over the start, with no zero-point energy or correction for images. Where it has several, those within 0.1 eV of that one were tested too, and some lower ones, as where its prefactor is large. Its rate adds the waiting time over any of them that lengthens the wait by a quarter or more in some method. An untested one may still be the slowest. A rate is along that one way, and counts no time in any minimum but the start. A hop's end may fall further. A single hop may be undone, so these aren't the activation energies of diffusion. Climbing-image nudged elastic bands (NEBs) ran towards the likeliest neighbouring minima. A saddle was sought at each hump, and any that converged was relaxed down both sides, until saddles, or NEBs with no hump, joined the two ends, or a few rounds had run. The lowest hops found are given, with each sort of end in turn. Rates are from harmonic transition-state theory with quantum modes and no thermal expansion, times Skodje and Truhlar's tunnelling factor for a parabolic barrier. A prefactor is one saddle's rate divided by exp(−barrier/kT), so it includes the zero-point energy, which the barrier leaves out. Every method's rate has r²SCAN's prefactor, in which any other mode within 15 cm⁻¹ of zero counts as 15. The modes are the whole cell's, at the lower cutoff. Structures and charges are r²SCAN's. In, Ga and Zn count as bonded to O within 2.65, 2.35 and 2.5 Å, and to H within 2.45, 2.2 and 2.25. A bond to O is broken or made if it passes that by 0.15 Å on both sides. Coordinates are in Å from the O, the vacant site, the H or the middle of two H.", "film's_making": "The film is modelled by 8 cubic, periodic and stoichiometric cells of 168 atoms, with no surface and no hydrogen of their own. A learned potential cooled each from a melt, at 10 K/ps from 1,900 to 700 K, at no pressure. r²SCAN relaxed the cells to zero pressure, though a cube keeps a shear stress of about 1 GPa, and aged them: it put a vacancy (neutral, and +2) or a proton at each O, or a hydride beside each metal atom, relaxed, undid that and relaxed again, and kept any form that was over 0.04 eV lower with no O–O or metal–metal bond. A wider search can still find lower ones. A sputtered or ALD film isn't made so, and its structure may differ.", "known_errors": "At 34 sites r²SCAN's search was repeated with twice the effort and another seed. Of their 50 lowest barriers, 37 stayed within 0.05 eV. The rest moved by a median of 24%, and three several-fold, mostly as the defect began in another form. At the full cutoff and with opposite finite differences, 12 hops' r²SCAN prefactors moved by 0.08 of a decade (root mean square; 20%), but the harmonic approximation itself wasn't tested. Converged again in cells eight times as large, in r²SCAN at the lower cutoff, 61 barriers moved by 0.10 eV (root mean square; 12% of their mean), and most where the defect rearranges the film widely. Nine more had saddles whose filled level lay over r²SCAN's conduction edge or within 0.3 eV of it, and at least four of those ionised. Even with their electrons kept at the defect, the nine fell by 25% on average (17% in HSE06 at those structures), and two by over 75%. At the same structures, 31 r²SCAN barriers differed in VASP by 0.05 eV (root mean square; 6%). Against the RPA at the same structures, 36 barriers of defects with H were on average 12% lower in r²SCAN, and 7 to 8% in HSE06 and DD-PBE0, while HISS's scattered by 12%. For 24 of bare vacancies, the root mean square difference was 5% in HSE06 and DD-PBE0, 10% in r²SCAN and 14% in HISS. ", "lab_check": "We found no measured barrier or rate that is known to be this defect's, so these values are unchecked. Models of films' anneals and transistors' drift that were built on like calculations have missed their tests against measurements.", "cell": {"atoms": "Ga48 Zn24 O96", "side_Å": 12.8, "film's_density_g/cm³": 5.08}, "site": "cell 4, site 160 (Ga2Zn), an O that was chosen at random, apart from its cell's others", "charges": [{"charge": "+2", "start": {"vacant_O_site_in_the_perfect_film": {"Bader_charge_e": -1.32, "electron's_potential_energy_over_the_mean_at_O_eV": 0.19}}, "search": "12 relaxations at neighbouring places, 40 NEBs and 30 saddles", "hops": [{"hop": "the vacancy moves", "saddles_on_the_way": 2, "film's_change": {"furthest_move": "O by 2.16 Å", "move_over_0.5_Å": "8 O, 4 Ga and 3 Zn", "bonds_broken": "4 Ga–O and 5 Zn–O", "bonds_made": "4 Ga–O and 4 Zn–O"}, "saddle": {"its_unstable_mode_moves_most": "O", "moving_O's_metals": "Ga at 1.83 Å (4 O), Zn at 2.04 Å (4 O)", "imaginary_wavenumber_cm⁻¹": 220}, "end": {"metals_about_the_emptied_site": "GaZn3"}, "end_over_the_start_eV": {"r²SCAN": -0.16, "HSE06": -0.04, "DD-PBE0": 0.02, "HISS": 0.03, "HSE06, relaxed": -0.04}, "barrier's_range_across_methods": {"eV": 0.58, "percent_of_their_mean": 30}, "zero-point_change_eV": -0.12, "rates": {"100 °C": {"prefactor_THz": 910.0, "log10_of_the_rate_per_second": {"r²SCAN": -7.5, "HSE06": -10.3, "DD-PBE0": -12.7, "HISS": -15.4, "HSE06, relaxed": -10.3}, "range_in_decades": 7.9}, "250 °C": {"prefactor_THz": 530.0, "log10_of_the_rate_per_second": {"r²SCAN": -1.3, "HSE06": -3.3, "DD-PBE0": -5.0, "HISS": -6.9, "HSE06, relaxed": -3.3}, "range_in_decades": 5.6}, "400 °C": {"prefactor_THz": 420.0, "log10_of_the_rate_per_second": {"r²SCAN": 2.1, "HSE06": 0.6, "DD-PBE0": -0.7, "HISS": -2.2, "HSE06, relaxed": 0.6}, "range_in_decades": 4.4}}}, {"hop": "the vacancy moves", "saddles_on_the_way": 3, "film's_change": {"furthest_move": "O by 2.54 Å", "move_over_0.5_Å": "16 O, 7 Ga and 5 Zn", "bonds_broken": "6 Ga–O and 5 Zn–O", "bonds_made": "3 Ga–O and 7 Zn–O"}, "saddle": {"its_unstable_mode_moves_most": "O", "moving_O's_metals": "Ga at 1.85 Å (4 O), Zn at 1.88 Å (3 O), Zn at 2.46 Å (5 O)", "imaginary_wavenumber_cm⁻¹": 107}, "end": {"metals_about_the_emptied_site": "GaZn2"}, "end_over_the_start_eV": {"r²SCAN": 1.72, "HSE06": 1.76, "DD-PBE0": 1.83, "HISS": 1.89, "HSE06, relaxed": 1.76}, "barrier_eV": {"r²SCAN": 2.15, "HSE06": 2.26, "DD-PBE0": 2.35, "HISS": 2.43, "HSE06, relaxed": 2.26}, "barrier's_range_across_methods": {"eV": 0.28, "percent_of_their_mean": 12}, "zero-point_change_eV": -0.02, "rates": {"100 °C": {"prefactor_THz": 20.0, "log10_of_the_rate_per_second": {"r²SCAN": -15.8, "HSE06": -17.3, "DD-PBE0": -18.4, "HISS": -19.5, "HSE06, relaxed": -17.2}, "range_in_decades": 3.7}, "250 °C": {"prefactor_THz": 19.0, "log10_of_the_rate_per_second": {"r²SCAN": -7.4, "HSE06": -8.5, "DD-PBE0": -9.3, "HISS": -10.1, "HSE06, relaxed": -8.4}, "range_in_decades": 2.7}, "400 °C": {"prefactor_THz": 19.0, "log10_of_the_rate_per_second": {"r²SCAN": -2.8, "HSE06": -3.7, "DD-PBE0": -4.3, "HISS": -4.9, "HSE06, relaxed": -3.6}, "range_in_decades": 2.1}}}, {"hop": "the vacancy moves", "saddles_on_the_way": 2, "film's_change": {"furthest_move": "O by 2.17 Å", "move_over_0.5_Å": "6 O, 4 Ga and 4 Zn", "bonds_broken": "6 Ga–O and 5 Zn–O", "bonds_made": "3 Ga–O and 4 Zn–O"}, "saddle": {"its_unstable_mode_moves_most": "Ga", "moving_O's_metals": "Ga at 1.84 Å (4 O), Ga at 1.95 Å (4 O)", "imaginary_wavenumber_cm⁻¹": 124}, "end": {"metals_about_the_emptied_site": "Ga2Zn"}, "end_over_the_start_eV": {"r²SCAN": 1.47, "HSE06": 1.62, "DD-PBE0": 1.71, "HISS": 1.8, "HSE06, relaxed": 1.61}, "barrier_eV": {"r²SCAN": 2.34, "HSE06": 2.49, "DD-PBE0": 2.6, "HISS": 2.71, "HSE06, relaxed": 2.48}, "barrier's_range_across_methods": {"eV": 0.37, "percent_of_their_mean": 15}, "zero-point_change_eV": -0.08, "rates": {"100 °C": {"prefactor_THz": 2700.0, "log10_of_the_rate_per_second": {"r²SCAN": -16.2, "HSE06": -18.1, "DD-PBE0": -19.7, "HISS": -21.2, "HSE06, relaxed": -18.1}, "range_in_decades": 5.0}, "250 °C": {"prefactor_THz": 2200.0, "log10_of_the_rate_per_second": {"r²SCAN": -7.2, "HSE06": -8.6, "DD-PBE0": -9.8, "HISS": -10.8, "HSE06, relaxed": -8.6}, "range_in_decades": 3.6}, "400 °C": {"prefactor_THz": 2000.0, "log10_of_the_rate_per_second": {"r²SCAN": -2.2, "HSE06": -3.3, "DD-PBE0": -4.2, "HISS": -5.0, "HSE06, relaxed": -3.3}, "range_in_decades": 2.8}}, "notes": ["Its prefactor is unusually large, as the modes are much softer at the saddle. The harmonic rate may be too high, or another of its saddles may limit it."]}]}, {"charge": "0", "start": {"vacant_O_site_in_the_perfect_film": {"Bader_charge_e": -1.32, "electron's_potential_energy_over_the_mean_at_O_eV": 0.19}, "trapped_electrons": {"of_the_highest_filled_level": "Ga with 3 O has 17% (and gains 0.59 e), Ga with 3 O has 17% (and gains 0.64 e)", "closest_of_those_metals": "Ga–Ga at 2.44 Å, against 3.39 in the perfect film"}}, "search": "13 relaxations at neighbouring places, 27 NEBs and 29 saddles", "ionising": "It can give electrons to the conduction band. In r²SCAN the lowest such way found has its top 1.02 eV over the start. That is only an upper bound, and has no rate, since the band lies well over its true edge at this k-point. That way is lower than any hop that was found at this charge, so in r²SCAN it would probably ionise first.", "hops": [{"hop": "the vacancy moves", "saddles_on_the_way": 2, "film's_change": {"furthest_move": "O by 2.54 Å", "move_over_0.5_Å": "4 O, 2 Zn and 2 Ga", "bonds_broken": "2 Ga–O and 4 Zn–O", "bonds_made": "2 Ga–O and 3 Zn–O"}, "saddle": {"its_unstable_mode_moves_most": "O", "moving_O's_metals": "Ga at 1.85 Å (4 O), Zn at 2.09 Å (4 O)", "imaginary_wavenumber_cm⁻¹": 369}, "end": {"trapped_electrons": {"of_the_highest_filled_level": "Ga with 3 O has 21% (and gains 0.62 e), Ga with 3 O has 19% (and gains 0.55 e)"}, "metals_about_the_emptied_site": "Ga2"}, "end_over_the_start_eV": {"r²SCAN": -0.72, "HSE06": -0.67, "DD-PBE0": -0.66, "HISS": -0.64, "HSE06, relaxed": -0.68}, "barrier's_range_across_methods": {"eV": 0.99, "percent_of_their_mean": 44}, "zero-point_change_eV": -0.12, "rates": {"100 °C": {"prefactor_THz": 1500.0, "log10_of_the_rate_per_second": {"HSE06": -13.7, "DD-PBE0": -17.7, "HISS": -22.7, "HSE06, relaxed": -13.6}, "range_in_decades": 9.2}, "250 °C": {"prefactor_THz": 880.0, "log10_of_the_rate_per_second": {"HSE06": -5.7, "DD-PBE0": -8.5, "HISS": -12.1, "HSE06, relaxed": -5.6}, "range_in_decades": 6.5}, "400 °C": {"prefactor_THz": 700.0, "log10_of_the_rate_per_second": {"HSE06": -1.2, "DD-PBE0": -3.4, "HISS": -6.2, "HSE06, relaxed": -1.1}, "range_in_decades": 5.1}}, "notes": ["At the saddle, in r²SCAN, the highest filled level lies over the conduction edge or within 0.3 eV of it, so in a larger cell the band may take its electrons.", "At the saddle, the program warns of gap_may_close in HSE06."]}]}], "note_on_the_runs": "A run of rough relaxations has up to four, with the time of all and the steps of the longest.", "run_times": ["rough r²SCAN relaxations of a search, in our DFT code, 7 runs (167 atoms): 127 to 998 s each on 4 vCPUs (AMD EPYC, Intel Xeon).", "rough r²SCAN bands, with their saddles and descents, in our DFT code, 65 runs (167 atoms): 225 to 5,861 s each on 4 vCPUs (AMD EPYC, Intel Xeon).", "rough r²SCAN bands, with their saddles and descents, in our DFT code, 2 runs (167 atoms): 290 to 686 s each on 8 vCPUs (AMD EPYC).", "r²SCAN saddle search and single point, in our DFT code, 5 runs (167 atoms): 301 to 786 s each on 8 vCPUs (AMD EPYC, Intel Xeon).", "single points in HSE06, DD-PBE0, HISS, with the search for lower states, in our DFT code, 8 runs (167 atoms): 38 to 199 s each on one H100.", "HSE06 saddle search and single point, in our DFT code, 4 runs (167 atoms): 29 to 34 s each on one H100.", "r²SCAN relaxation and single point, in our DFT code, 4 runs (167 atoms): 355 to 667 s each on 8 vCPUs (Intel Xeon).", "HSE06 relaxation and single point, in our DFT code, 4 runs (167 atoms): 22 to 37 s each on one H100.", "the whole cell's rough r²SCAN force constants, by finite differences, in our DFT code, 5 runs (167 atoms): 152 to 200 s each on one H100.", "the whole cell's rough r²SCAN force constants, by finite differences, in our DFT code (167 atoms): 3,065 s on 16 vCPUs (AMD EPYC)."]}